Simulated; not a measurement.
{"series": "Thermal ALD from Co(CO)3(NO) and SiH2Cl2", "what_changes": "the film or its face", "about": "These values are gathered from the members' own records, and the series may have further members that aren't given here. A pair of members is compared in the methods that have both. The methods disagree on it if two put it in opposite orders, each by more than any stated margin, and it's otherwise too close to tell if one is within that margin. Signs are counted likewise. A percentage is null where the mean size is within the margin. Agreement between methods doesn't show that they're right.", "quantities": [{"quantity": "the width of the film's window of self-limited growth up to 400 °C, in K (25 for each temperature in it)", "methods_and_checks": ["Our own mean-field simulations of thermal ALD on one face of the film, every 25 °C from 50 to 650 °C, with rate constants from plane-wave DFT: rev-vdW-DF2's structures and vibrations, and each functional's single points. Doses are 10 Pa of the precursor for 2 s and 100 Pa of each co-reactant for 10 s. optB88-vdW is close kin to rev-vdW-DF2, and RPBE has no dispersion, which can give a molecule a false barrier to landing. The model has only the film's own surface and buries free carbon only where a quantity says so, so it can miss the decomposition that ends a real window. It assumes that by-products never return, so that an uphill cycle can run, that a dose of Si or B limits itself, and that just one layer of a compound film can react in a cycle, and mixes freely. It also assumes that H and a co-reactant's own species don't crowd the precursor's, though in DFT's layers they do. Many windows rest on that, so a note gives rev-vdW-DF2's value with shared crowding where it differs. Each cycle has its own list of steps, whose choice can change a carbon-bearing precursor's growth hundreds of times, and decide whether there is any. A full layer can jam, since a step's products need their whole size in it, which can give a false lack of growth. Growth can be very sensitive to those sizes: making one residue 7% smaller cut one cycle's a hundredfold, and giving fragments that differ only in H their own sizes, in place of one, moved some onsets by over 200 K, in several functionals alike. Growth counts as the film's where it's near its composition, the precursor doesn't go on depositing with its residues, and no one foreign solid stays favoured, with over one atom a nm² of its foreign elements on the face, through all the doses (in unlimited growth, the precursor's) of the last cycle, or of most of the last ones where they swing. One usually is after some dose, so a real film may be impure. Growth doesn't count as self-limited where a longer dose of the precursor, or of a co-reactant with Al or Zn, was found to raise the deposit steeply, to several layers. All four functionals put every checked deposition from a halide, a carbonyl or RuO4 too far uphill, by about half of its enthalpy's mean size, so a lack of growth, or etching, may be false even where they agree. This model missed our pass mark against published processes (70% of each outcome right, and temperatures within 50 K, better than guessing their median and 75% in order). So did an earlier version, whose cases guided its changes. It ran at its own doses, on flat faces, and is fitted to no case, but wasn't built blind to any. Growth counted, self-limited or not, at any temperature that the paper tried, unless one foreign solid stayed favoured. The figures are rev-vdW-DF2's. Its new cases are too few for a pass. Of 6 processes that grew the metal, it grew it in 3, but all of those are just old cases with one more dose. In 6 that grew an oxide or a nitride, it grew no metal, but nothing else either. For 7 precursors, its temperatures of decomposition were a mean 219 K from the published ones (42% of the absolute temperature; +162 K with its sign), or 120 K (23%; +40 K) if their carbon can become graphite, against 85 K for guessing their median. Many of the published ones are only upper bounds, and one is disputed. On the old cases, which are no test of the changes, it grew the metal in 19 of the 24 that did (RPBE in 4, and rev-vdW-DF2 in 2 if every adsorbate crowds every other), and wrongly in 3 of the 11 that didn't. It was off by 78 K (16%; +58 K) in 18 lowest reported temperatures of growth, against 47 K for guessing, and by 267 K (50%; +255 K) in 8 of decomposition, or 126 K (24%; +37 K) with graphite, against 86 K. Temperatures outside 50 to 650 °C count as those ends, and without graphite 9 of the 15 precursors didn't decompose below 650 °C. Most of the processes that grew the metal burn the ligands of Ru, Rh or Ir, and none confirms the model's growth from a chloride, or of a silicide or an aluminide. The model also missed our pass mark on published processes for Co, Cu, Ni, Pt, W and four nitrides, with no silicide or aluminide among them. They were listed beforehand, but the model was then changed after runs on closely related cycles, and a few weren't calculated. In rev-vdW-DF2 it grew the metal in 13 of 15 that did (7 if every adsorbate crowds every other, and 4 in RPBE), though two of those were only a Cu precursor's own decomposition. The count stayed at 13 until more of nitrogen's steps were added, which made it 14, but that came after these results had been seen, so the gain is no test. It grew the metal in just 2 of 12 more that had been set aside as poorer tests. It grew a conducting nitride in 2 of 10 that did, and only from 450 °C. Of 28 that gave an oxide, another nitride or nothing, it wrongly grew the conductor in 11 (4 with that crowding), and nothing in 14. With O₂ or O₃ as the only co-reactant, all 12 processes of Co, Cu, Ni and W really gave oxides, but it gave the metal in 7. It was off by a mean 122 K (23% of the absolute temperature; +89 K with its sign) in 11 lowest reported temperatures of growth, most of all on the nitrides, against 79 K for guessing their median. In 11 temperatures of decomposition, many only bounds and none on Cu or Ni, it was off by 264 K (51%; +264 K), or 135 K (26%; +84 K) with graphite, against 66 K. Those figures count as 650 °C the 2 that didn't grow below that, and the 7 that didn't decompose (1 with graphite)."], "members": [{"member": "CoSi(100)", "note": "Any metal from the precursor by itself grows at this compound face's rates, though it would soon cover the face, so such growth may be false. The precursor's carbon has no sink in the model's main runs, so any that stays shuts the face, and limits the growth by assumption. A lack of deposition by the precursor alone, or a window's upper end, is therefore no sign that it's stable. In the other limit, if its carbon can also become graphite with no barrier, which may be too easy, the precursor alone first goes on depositing at 200 °C in rev-vdW-DF2. Only bare C atoms and chains become graphite, so any other fragments can jam the face, and delay that by over 100 K. Growth counts as self-limited at 225 °C in rev-vdW-DF2; 350 to 425 °C in optB88-vdW, but may not be saturated, since at up to 100 K less the deposit rises steeply with a longer dose. At 150 °C in optB88-vdW the cycles don't settle, but swing, and their mean is given. Such swings need the model's uniform layer, and may not be real. In rev-vdW-DF2 at 200 to 400 °C a dose converts or removes nearly all of the main solid in the one layer within reach, so with a deeper reach it might go on. Near or below the simulated amounts of N* and O*, DFT's layers rebuild the face or react, so their saturation is unsure, and a real face may go on reacting.", "rev-vdW-DF2": 0.0, "r²SCAN+rVV10": 0.0, "optB88-vdW": 0.0, "RPBE": 0.0}, {"member": "CoSi₂(110)", "note": "The precursor's carbon has no sink in the model's main runs, so any that stays shuts the face, and limits the growth by assumption. A lack of deposition by the precursor alone, or a window's upper end, is therefore no sign that it's stable. In the other limit, if its carbon can also become graphite with no barrier, which may be too easy, the precursor alone still stops up to 650 °C in rev-vdW-DF2. Other residues, or fragments that don't reach bare C, can still shut the face, so that is no sign of stability either. Near or below the simulated amounts of N*, O* and SiCl*, DFT's layers rebuild the face or react, so their saturation is unsure, and a real face may go on reacting.", "rev-vdW-DF2": 0.0, "r²SCAN+rVV10": 0.0, "optB88-vdW": 0.0, "RPBE": 0.0}, {"member": "CoSi₂(111)", "note": "The precursor's carbon has no sink in the model's main runs, so any that stays shuts the face, and limits the growth by assumption. A lack of deposition by the precursor alone, or a window's upper end, is therefore no sign that it's stable. In the other limit, if its carbon can also become graphite with no barrier, which may be too easy, the precursor alone still stops up to 650 °C in rev-vdW-DF2. Other residues, or fragments that don't reach bare C, can still shut the face, so that is no sign of stability either. Near or below the simulated amounts of O*, DFT's layers rebuild the face or react, so their saturation is unsure, and a real face may go on reacting.", "rev-vdW-DF2": 0.0, "r²SCAN+rVV10": 0.0, "optB88-vdW": 0.0, "RPBE": 0.0}], "agreement": {"margin": 25.0, "all methods but RPBE": {"on_each_member's_sign": {"agree": 0, "disagree": 0, "too_close_to_tell": 3}, "on_each_pair's_order": {"agree": 0, "disagree": 0, "too_close_to_tell": 3}}, "all methods": {"on_each_member's_sign": {"agree": 0, "disagree": 0, "too_close_to_tell": 3}, "on_each_pair's_order": {"agree": 0, "disagree": 0, "too_close_to_tell": 3}}, "r²SCAN+rVV10 against rev-vdW-DF2": {"on_each_member's_sign": {"agree": 0, "disagree": 0, "too_close_to_tell": 3}, "on_each_pair's_order": {"agree": 0, "disagree": 0, "too_close_to_tell": 3}, "mean_difference": 0.0, "mean_absolute_difference_as_percent_of_the_mean_size": null, "mean_absolute_difference_in_changes_between_members_as_percent_of_their_mean_size": null}, "optB88-vdW against rev-vdW-DF2": {"on_each_member's_sign": {"agree": 0, "disagree": 0, "too_close_to_tell": 3}, "on_each_pair's_order": {"agree": 0, "disagree": 0, "too_close_to_tell": 3}, "mean_difference": 0.0, "mean_absolute_difference_as_percent_of_the_mean_size": null, "mean_absolute_difference_in_changes_between_members_as_percent_of_their_mean_size": null}, "RPBE against rev-vdW-DF2": {"on_each_member's_sign": {"agree": 0, "disagree": 0, "too_close_to_tell": 3}, "on_each_pair's_order": {"agree": 0, "disagree": 0, "too_close_to_tell": 3}, "mean_difference": 0.0, "mean_absolute_difference_as_percent_of_the_mean_size": null, "mean_absolute_difference_in_changes_between_members_as_percent_of_their_mean_size": null}}}]}